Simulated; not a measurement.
{"property": "segregation of a dopant, solute or vacancy to a planar fault", "host": "Cu", "host_structure": "fcc", "fault": "top of the slip by 1/2[1 -1 0] on (1 1 0)", "guest": "a vacancy of Cu", "series": ["Guests on sites of Cu at the top of the slip by 1/2[1 -1 0] on (1 1 0) in fcc Cu"], "definition": "A segregation energy is that of the cell with the guest at a site, less that with it at the reference, 10.8 Å from the fault's middle. A negative one means that the fault binds the guest. The crystal has slipped by 0.50 of the vector, where its energy is highest, so a negative one lowers the barrier to slip.", "method": "r²SCAN, with plane waves and PAW, in a fixed periodic cell of 136 sites, in which the faults lie 22 Å apart and the guest 8.8 Å from its images. The learned potential PET-MAD, which knows no charge, relaxed 15 starts, with the guest or its neighbours pushed off each site. r²SCAN relaxed every atom, from each ideal site, keeping each start's symmetry, with each atomic plane's centre held sideways. The plane waves faded out smoothly about a cutoff of 450 eV, with Gaussian smearing of 0.2 eV, and energies are taken to zero width. It was relaxed on 4×4×1 k-points, and its energy is on 7×7×2. The DFT code's search for lower electronic states ran on each final structure, on the coarser mesh, and included magnetic ones. PBEsol and RPBE repeated the main sites as single points on r²SCAN's structures, at 360 and 360 eV. The structures were scaled by 0.997 for PBEsol and 1.027 for RPBE, which brings the pure host to that functional's own volume. There is no spin–orbit coupling, and no vibration or temperature. Neighbours are listed out to 3.08 Å, or to 1.22 times the nearest one's distance if that is more.", "known_errors": "These segregation energies haven't been checked against measurements. Wider or longer cells, or denser k-meshes, moved the energies of ten substitutional solutes in nonmagnetic elemental metals by 0.005 eV (5%) on average, and at most by 0.02. Larger cells weren't tried in compounds. A search with three times the starts and no symmetry changed one of 13 cases drawn at random, none of them an interstitial, by over 0.01 eV. That was Ni in TiN, by 0.06, which can leave its site in several directions. A metal's expansion is an estimate, corrected by the finer mesh's stress and a guessed stiffness, and can differ by 0.05 Å from its relaxed structure's.", "segregation_energy_on_the_site_nearest_the_fault's_middle_eV": {"r2SCAN": -0.925, "PBEsol": -0.984, "RPBE": -0.823}, "agreement": "The methods agree on the sign. They span 0.161, or 18% of their mean size.", "sites": [{"height_ang": -0.75, "segregation_energy_eV": {"r2SCAN": -0.925, "PBEsol": -0.984, "RPBE": -0.823}, "r2SCAN": {"without_the_guest": {"neighbours_ang": "2 Cu at 2.328, 1 Cu at 2.465, 4 Cu at 2.476, 2 Cu at 2.528, 2 Cu at 2.932", "bader_charge_e": -0.02}, "neighbours_ang": "2 Cu at 1.760, 2 Cu at 1.991, 1 Cu at 2.349, 4 Cu at 2.538, 2 Cu at 2.970", "segregation_on_the_coarser_mesh_eV": -0.905}}, {"height_ang": -1.9, "segregation_energy_eV": {"r2SCAN": -0.03, "PBEsol": -0.025, "RPBE": -0.022}, "r2SCAN": {"without_the_guest": {"neighbours_ang": "4 Cu at 2.476, 2 Cu at 2.528, 4 Cu at 2.551, 1 Cu at 2.557, 2 Cu at 2.932", "bader_charge_e": 0.01}, "neighbours_ang": "4 Cu at 2.375, 2 Cu at 2.525, 1 Cu at 2.536, 4 Cu at 2.542, 2 Cu at 2.982", "segregation_on_the_coarser_mesh_eV": -0.032}}, {"height_ang": -3.21, "segregation_energy_eV": {"r2SCAN": -0.054}, "r2SCAN": {"without_the_guest": {"neighbours_ang": "1 Cu at 2.465, 1 Cu at 2.514, 4 Cu at 2.520, 2 Cu at 2.528, 4 Cu at 2.551", "bader_charge_e": 0.0}, "neighbours_ang": "1 Cu at 2.078, 2 Cu at 2.468, 1 Cu at 2.478, 4 Cu at 2.500, 4 Cu at 2.577", "segregation_on_the_coarser_mesh_eV": -0.052}}, {"height_ang": -9.52, "segregation_energy_eV": {"r2SCAN": -0.009}, "r2SCAN": {"without_the_guest": {"neighbours_ang": "12 Cu at 2.529", "bader_charge_e": 0.0}, "neighbours_ang": "2 Cu at 2.492, 8 Cu at 2.501, 2 Cu at 2.503", "segregation_on_the_coarser_mesh_eV": -0.01}}, {"height_ang": 10.78, "role": "the reference", "stands_at_eV": 0.0, "r2SCAN": {"without_the_guest": {"neighbours_ang": "12 Cu at 2.529", "bader_charge_e": 0.0}, "neighbours_ang": "2 Cu at 2.492, 10 Cu at 2.501"}}], "relaxation_volume_at_the_reference_from_the_cell's_pressure_r2SCAN_ang3": -3.7, "clean_fault_r2SCAN": {"energy_mJ_per_m2": 772, "expansion_along_the_normal_ang": 0.07, "volume_for_each_site_ang3": 11.47}, "perfect_crystal_r2SCAN": {"space_group": "Fm-3m (225)", "unstrained_cell_to_which_the_indices_refer": {"a_ang": 3.576, "b_ang": 3.576, "c_ang": 3.576, "alpha": 90.0, "beta": 90.0, "gamma": 90.0}, "bulk_modulus_at_fixed_shape_and_sites_GPa": 162}, "structures_r2SCAN": {"about": "The atoms are those nearest the guest, in Å from it, with z along the fault's normal.", "cell_ang": [[5.057, -7.151, 0.0], [5.057, 7.151, 0.0], [0.0, -1.788, 21.56]], "at_a_height_of_-0.75_ang": ["Cu 0.000 -1.377 1.096", "Cu 0.000 1.378 1.096", "Cu 1.990 0.000 0.015", "Cu -1.990 0.000 0.015", "Cu 0.000 0.001 -2.349", "Cu 1.233 1.868 -1.198", "Cu -1.232 -1.866 -1.200", "Cu 1.232 -1.866 -1.200", "Cu -1.233 1.868 -1.198", "Cu 1.307 0.001 2.666", "Cu -1.307 0.001 2.666", "Cu -2.605 -1.726 1.448", "Cu 2.605 -1.726 1.448", "Cu 2.607 1.726 1.447", "Cu -2.607 1.726 1.447", "Cu 2.504 0.000 -2.419", "Cu -2.504 0.000 -2.419", "Cu 0.000 3.557 0.089", "Cu 0.000 -3.557 0.088", "Cu 0.000 1.771 3.857", "Cu 0.000 -1.769 3.857", "Cu -3.754 -1.727 -1.053", "Cu 3.755 1.726 -1.054", "Cu -3.755 1.726 -1.054", "Cu 3.754 -1.727 -1.053", "Cu 1.251 1.794 -3.692", "Cu -1.251 1.794 -3.692", "Cu -1.250 -1.793 -3.694", "Cu 1.250 -1.793 -3.694", "Cu -2.527 -3.575 0.034"], "at_the_reference": ["Cu 0.000 0.000 -2.492", "Cu 0.000 0.000 2.492", "Cu 2.498 0.000 0.000", "Cu -2.498 0.000 0.000", "Cu 1.251 -1.771 1.246", "Cu 1.252 -1.771 -1.248", "Cu 1.252 1.771 1.248", "Cu 1.251 1.771 -1.246", "Cu -1.251 -1.771 1.246", "Cu -1.252 -1.771 -1.248", "Cu -1.252 1.771 1.248", "Cu -1.251 1.771 -1.246", "Cu 2.519 0.000 -2.518", "Cu 2.519 0.000 2.518", "Cu -2.519 0.000 -2.518", "Cu -2.519 0.000 2.518", "Cu 0.000 3.573 0.002", "Cu 0.000 -3.573 -0.002", "Cu 1.262 -1.784 3.778", "Cu 1.262 1.784 -3.778", "Cu -1.262 -1.784 3.778", "Cu -1.262 1.784 -3.778", "Cu 1.261 -1.784 -3.779", "Cu 1.261 1.784 3.779", "Cu -1.261 -1.784 -3.779", "Cu -1.261 1.784 3.779", "Cu 0.000 -3.573 2.513", "Cu 0.000 3.573 -2.513", "Cu 3.787 -1.780 1.260", "Cu 3.787 1.780 -1.260"]}, "run_times": ["r²SCAN relaxation of the perfect crystal, in the DFT code (1 atoms): 12 s on 8 vCPUs (AMD EPYC).", "r²SCAN single points of the perfect crystal, in the DFT code (17 atoms): 338 s on 8 vCPUs (AMD EPYC).", "r²SCAN relaxations and single points along a slip, in the DFT code (17 atoms): 1,095 s on 16 vCPUs (AMD EPYC).", "a search of a guest's sites and forms on the learned potential PET-MAD (136 atoms): 37 s on 16 vCPUs (Intel Xeon).", "r²SCAN runs of the wide cell without a guest, in the DFT code, 2 runs (136 atoms): 144 to 1,100 s each on 16 vCPUs (AMD EPYC, Intel Xeon).", "r²SCAN relaxation and single point of a guest at one site, in the DFT code, 5 runs (135 atoms): 998 to 2,367 s each on 16 vCPUs (AMD EPYC, Intel Xeon).", "PBEsol search for the perfect crystal's volume, in the DFT code (1 atoms): 4 s on 8 vCPUs (AMD EPYC).", "PBEsol single points on r²SCAN's structures, in the DFT code, 3 runs (135 atoms): 511 to 795 s each on 16 vCPUs (AMD EPYC, Intel Xeon, Intel Xeon 6975P-C).", "RPBE search for the perfect crystal's volume, in the DFT code (1 atoms): 6 s on 8 vCPUs (AMD EPYC).", "RPBE single points on r²SCAN's structures, in the DFT code, 3 runs (135 atoms): 306 to 1,066 s each on 16 vCPUs (AMD EPYC, AMD EPYC 9755, Intel Xeon 6975P-C)."]}